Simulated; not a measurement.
{"formula": "BaMgNiH4", "space_group": "P2_13", "property": "effective masses", "method": {"name": "r²SCAN without spin–orbit coupling or phonons, as the bare bands' conductivity masses, averaged over each edge's carriers at 300 K", "program": "The DFT code and BoltzTraP2 26.3.1"}, "notes": ["The distance to the next band is the least at one k-point, among the states within 0.1 eV of the edge.", "Spin–orbit coupling splits a degenerate valence top, and in our tests on nine cubic crystals made the holes' density-of-states mass 1.8 times lighter.", "The remaining notes are on the crystal's structure and ground state.", "The gap in r²SCAN is typically 20 to 30% too narrow, by our tests."], "caution": "Some of these results are doubtful; see the notes after them.", "structure": {"cell": {"a": 7.098}, "sites": [["Ba", "4a", 0.3388, 0.3388, 0.3388], ["Mg", "4a", 0.6462, 0.6462, 0.6462], ["Ni", "4a", 0.0739, 0.0739, 0.0739], ["H", "4a", 0.9442, 0.9442, 0.9442], ["H", "12b", 0.0264, 0.5968, 0.2286]], "relaxed_in": "r²SCAN", "starting_structure": "a guess, made by putting other elements into another crystal's structure, and relaxing or resizing it with learned potentials"}, "values": {"electron_mass_mₑ": 1.1, "electron_density_of_states_mass_mₑ": 3.9, "effective_density_of_conduction_states_at_300_K_per_cm3": 1.9e+20, "conduction_bottom_at": "X", "distance_to_the_next_conduction_band_eV": 0.0, "hole_mass_mₑ": 3.1, "hole_density_of_states_mass_mₑ": 9.3, "effective_density_of_valence_states_at_300_K_per_cm3": 7.1e+20, "valence_top_at": "M", "distance_to_the_next_valence_band_eV": 0.0}, "ground_state": {"method": "r²SCAN", "program": "dft", "energy_above_hull_meV_per_atom": 0, "magnetic_order": "none"}, "notes_on_the_results": {"notes": ["Two bands meet at the conduction bottom, to within 5 meV.", "Two bands meet at the valence top, to within 5 meV."], "on_the_method": {"known_error": "We have no test on bands as narrow as its holes', whose masses depend strongly on the functional, and whose real carriers often hop as small polarons."}}, "run_times": {"this_property": ["r²SCAN single point with band energies, 2 runs (28 atoms, 32 k-points): 19 s (bands at 2 k-points) and 26 s (bands at 15 k-points) on 4 vCPUs (Intel Xeon).", "r²SCAN single point with band energies, 5 runs (28 atoms, 32 k-points): from 12 s (bands at 90 k-points) to 1.9 min (bands at 320 k-points) on 16 vCPUs, summing to 5.1 min.", "BoltzTraP2, band interpolation and Boltzmann transport (28 atoms, 12 bands, 405 irreducible k-points): 8 s on 4 vCPUs (Intel Xeon).", "Together these used 86 vCPU-minutes."]}}